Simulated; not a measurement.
{"material": "Pmn2₁ Cu₂MgSiS₄(110) on P-4m2 InGaAs₂(100) [zincblende (110)]", "family": "junctions of semiconductors and insulators", "design": {"substrate": "InGaAs2", "film": "Cu2MgSiS4", "fit": 1}, "method": "One abrupt interface between two stoichiometric slabs in vacuum, at 0 K, with the film strained to the substrate. Indices are on the axes of each space group's standard setting. Each crystal was relaxed beforehand in r²SCAN+rVV10 in VASP. The learned potential PET-MAD ranked its faces and endings, and with D3 chose the arrangement, and but for magnetic metals and some other magnets set the film's thinning and inner displacements and each slab's far face, which DFT holds as they are. r²SCAN+rVV10 in our DFT code (PAW, 480 eV, dipole correction) relaxed up to 6 Å on each side of the interface, and the same atoms of each slab alone, for up to three pairs of endings. The values are those of the pair with the highest work of separation less the cost of its two cuts, which is the potential's less what the bare slabs gain in DFT. Band edges are those of the unstrained bulk crystals in HSE06, plus any spin–orbit shift from r²SCAN in VASP, lined up by the atoms' potentials in each slab's middle, and followed to the interface along any field there.", "check_against_measurements": {"summary": "The valence offsets were compared with published measurements on 103 pairs, whatever face was measured, and the conduction offsets on 40, many of them derived from measured gaps. They were 0.91 and 0.93 eV off (root mean square). Half of the valence offsets were within 0.38 eV, but 19 missed by over 1 eV, and the worst by 3.9 eV. Sorted afterwards, those with a face that is said to be made neutral by a partly filled plane, or with a warning of a field, did no better than predicting no change, and those with a gap of over 6 eV were about 1.2 eV off. The work and the dipole are unchecked. About a fifth of the library was added after this comparison: most of its magnets, ordered alloys and semimetals, every crystal of over 24 atoms, and those with Pr, Nd or a noble gas.", "properties": {"valence offset": {"bar": "missed, with a mean error in a change of 0.92 eV, against a bar of 0.35 and 1.76 for predicting no change", "least_change_taken_as_resolved": "0.95 eV"}, "conduction offset": {"bar": "missed, with a mean error in a change of 0.70 eV, against a bar of 0.35 and 1.42 for predicting no change", "least_change_taken_as_resolved": "0.95 eV"}}}, "warnings": ["Under this face, InGaAs₂'s ordered cell has planes with unlike shares of In and Ga, where a random alloy's are alike. So its bare levels and the values belong to this ordering and ending, and needn't be the alloy's.", "InGaAs₂ is a small ordered cell, which stands for a crystal whose mixed atoms are usually disordered. Its gap and band edges may differ from a random one's by a few tenths of an eV.", "Nothing tests how far the two crystals would react in time, or whether this interface could be grown. Other faces, endings or oxygen contents can give very different values."], "substrate": {"formula": "InGaAs2", "space_group": "P-4m2", "lattice_lengths_A": [4.129, 4.129, 5.929], "face": "(100)", "cells_in_the_ending": 1, "outer_planes_before_relaxing": "InAs, GaAs at 2.1 Å", "on_the_relaxed_bare_face": "each element's outermost atom lies at a depth of 0.0 Å for As, 0.6 Å for In and 2.2 Å for Ga", "hse06_gap_eV": 0.56, "r2scan_rvv10_gap_without_spin_orbit_coupling_eV": 0.33, "spin_orbit_coupling_included": true, "bare_ionisation_energy_eV": 4.94, "bare_electron_affinity_eV": 4.38}, "film": {"formula": "Cu2MgSiS4", "space_group": "Pmn2_1", "lattice_lengths_A": [7.507, 6.385, 6.154], "face": "(110)", "cells_in_the_ending": 1, "outer_planes_before_relaxing": "MgS, CuS at 0.4 Å, CuS at 1.2 Å, SiS at 1.7 Å", "on_the_relaxed_bare_face": "each element's outermost atom lies at a depth of 0.0 Å for S, 0.7 Å for Mg, 0.9 Å for Cu and 1.6 Å for Si", "note": "The lattice lengths are the unstrained crystal's, and the bare levels the strained film's.", "hse06_gap_eV": 3.11, "r2scan_rvv10_gap_without_spin_orbit_coupling_eV": 2.24, "spin_orbit_coupling_included": true, "bare_ionisation_energy_eV": 5.85, "bare_electron_affinity_eV": 2.74}, "fit": "2 cells of Cu₂MgSiS₄(110) on 5 of InGaAs₂(100), with [001] along [001], in 122.4 Å² and 248 atoms; the film is strained by +4.7% and −3.6% in the plane and −0.9% along its normal", "values": {"valence_offset_eV": -0.53, "conduction_offset_eV": 2.01, "work_of_separation_J_per_m2": 0.4, "shortest_distance_across_A": 2.65, "interface_dipole_eV": 0.38, "alignment": "straddling (type I), with the lower conduction edge in InGaAs₂ and the higher valence edge in InGaAs₂"}, "standard_errors": {}, "definitions": {"valence_offset_eV": "The film's valence edge less the substrate's.", "conduction_offset_eV": "The film's conduction edge less the substrate's.", "work_of_separation_J_per_m2": "The energy to part the interface into two relaxed slabs, with the film still strained.", "shortest_distance_across_A": "The shortest distance between an atom of the substrate and one of the film.", "interface_dipole_eV": "How far joining raises the film's levels against the substrate's, from where a common vacuum level puts them."}, "search": ["the learned potential PET-MAD, with D3's dispersion, relaxed 32 placings of 2 pairs of endings, and has a work of separation of 0.38 J/m² for this one", "InGaAs₂ ends, before relaxing and in one cell of its face, in InAs, GaAs at 2.1 Å", "Cu₂MgSiS₄ ends, before relaxing and in one cell of its face, in MgS, CuS at 0.4 Å, CuS at 1.2 Å, SiS at 1.7 Å", "InGaAs₂'s indices are on its ordered cell's axes, and its (100) is the (110) face of its parent zincblende"], "other_endings": ["in the same DFT with InGaAs₂ ending in GaAs, InAs at 2.1 Å, which ranks 0.09 J/m² behind: valence offset −0.07 eV, conduction offset +2.48 eV, dipole +0.61 eV and work of separation 0.31 J/m², with a bare ionisation energy of 5.18 eV for InGaAs₂ and Mg–As nearest across (its joined cell's furthest atom, of Cu, moved 0.67 Å; less sure, for charge in r²SCAN's own bands)"], "bonding": "shortest distance across 2.65 Å (Mg–As, the film's atom first); contacts within 1.17 times their covalent radii and 0.7 Å of both atoms' shortest: Mg–As 1.6 per nm² at 2.65–2.66 Å, S–In 0.8 per nm² at 2.78 Å", "structure": {"cell_A": [[0.0, 5.929, 0.0], [-20.643, 0.0, 0.0], [0.0, 0.0, 57.6]], "symbols": "Ga As In As Ga As In As Ga As In As Ga As In As Ga As In As Ga As In As Ga As In As Ga As In As Ga As In As Ga As In As Ga As In As Ga As In As Ga As In As Ga As In As Ga As In As Ga As In As Ga As In As Ga As In As Ga As In As Ga As In As Ga As In As Ga As In As Ga As In As Ga As In As Ga As In As Ga As In As Ga As In As Ga As In As Ga As In As Ga As In As Mg S Cu S Cu S Si S S Si S Cu S Cu S Mg Mg S Cu S Cu S Si S S Si S Cu S Cu S Mg Mg S Cu S Cu S Si S S Si S Cu S Cu S Mg Mg S Cu S Cu S Si S S Si S Cu S Cu S Mg Mg S Cu S Cu S Si S S Si S Cu S Cu S Mg Mg S Cu S Cu S Si S S Si S Cu S Cu S Mg Mg S Cu S Cu S Si S S Si S Cu S Cu S Mg Mg S Cu S Cu S Si S S Si S Cu S Cu S Mg", "substrate_atoms": 120, "positions_from_the_learned_potential_A": [[-14.45, 2.57, 7.72], [-16.52, 1.47, 6.95], [-16.51, 0.03, 9.19], [-14.45, 4.35, 9.38], [-14.45, 2.94, 11.42], [-16.51, 1.56, 11.36], [-16.51, 0.0, 13.46], [-14.45, 4.33, 13.46], [-14.45, 2.96, 15.52], [-16.51, 1.6, 15.52], [-16.51, 0.0, 17.59], [-14.45, 4.33, 17.59], [-14.45, 2.96, 19.65], [-16.51, 1.6, 19.65], [-16.51, 0.0, 21.72], [-14.45, 4.33, 21.72], [-14.45, 2.96, 23.78], [-16.51, 1.6, 23.78], [-16.54, 0.02, 25.87], [-14.47, 4.34, 25.82], [-14.42, 2.94, 27.85], [-16.52, 1.6, 28.0], [-16.54, 5.53, 29.67], [-14.31, 4.24, 29.88], [-10.33, 2.57, 7.72], [-12.39, 1.47, 6.95], [-12.39, 0.03, 9.19], [-10.32, 4.35, 9.38], [-10.32, 2.94, 11.42], [-12.38, 1.56, 11.36], [-12.39, 0.0, 13.46], [-10.32, 4.33, 13.46], [-10.32, 2.96, 15.52], [-12.39, 1.6, 15.52], [-12.39, 0.0, 17.59], [-10.32, 4.33, 17.59], [-10.32, 2.96, 19.65], [-12.39, 1.6, 19.65], [-12.39, 0.0, 21.72], [-10.32, 4.33, 21.72], [-10.32, 2.96, 23.78], [-12.39, 1.6, 23.78], [-12.38, 5.93, 25.85], [-10.32, 4.33, 25.85], [-10.35, 3.09, 28.0], [-12.34, 1.64, 27.9], [-12.28, 5.82, 29.78], [-10.33, 4.18, 30.23], [-6.2, 2.57, 7.72], [-8.26, 1.47, 6.95], [-8.26, 0.03, 9.19], [-6.19, 4.35, 9.38], [-6.19, 2.94, 11.42], [-8.26, 1.56, 11.36], [-8.26, 0.0, 13.46], [-6.19, 4.33, 13.46], [-6.19, 2.96, 15.52], [-8.26, 1.6, 15.52], [-8.26, 0.0, 17.59], [-6.19, 4.33, 17.59], [-6.19, 2.96, 19.65], [-8.26, 1.6, 19.65], [-8.26, 0.0, 21.72], [-6.19, 4.33, 21.72], [-6.19, 2.96, 23.78], [-8.26, 1.6, 23.78], [-8.29, 0.04, 25.84], [-6.21, 4.38, 25.76], [-6.24, 3.07, 27.82], [-8.3, 1.68, 27.91], [-8.31, 5.61, 29.53], [-6.27, 4.13, 30.0], [-2.07, 2.57, 7.72], [-4.13, 1.47, 6.95], [-4.13, 0.03, 9.19], [-2.07, 4.35, 9.38], [-2.06, 2.94, 11.42], [-4.13, 1.56, 11.36], [-4.13, 0.0, 13.46], [-2.06, 4.33, 13.46], [-2.06, 2.96, 15.52], [-4.13, 1.6, 15.52], [-4.13, 0.0, 17.59], [-2.06, 4.33, 17.59], [-2.06, 2.96, 19.65], [-4.13, 1.6, 19.65], [-4.13, 0.0, 21.72], [-2.06, 4.33, 21.72], [-2.06, 2.96, 23.78], [-4.13, 1.6, 23.78], [-4.11, 5.93, 25.83], [-2.04, 4.31, 25.86], [-2.05, 2.94, 27.93], [-4.17, 1.68, 27.87], [-4.26, 5.64, 29.51], [-2.14, 4.24, 30.0], [-18.58, 2.57, 7.72], [-0.0, 1.47, 6.95], [-20.64, 0.03, 9.19], [-18.58, 4.35, 9.38], [-18.58, 2.94, 11.42], [-20.64, 1.56, 11.36], [0.0, 0.0, 13.46], [-18.58, 4.33, 13.46], [-18.58, 2.96, 15.52], [0.0, 1.6, 15.52], [0.0, 0.0, 17.59], [-18.58, 4.33, 17.59], [-18.58, 2.96, 19.65], [0.0, 1.6, 19.65], [0.0, 0.0, 21.72], [-18.58, 4.33, 21.72], [-18.58, 2.96, 23.78], [0.0, 1.6, 23.78], [-20.62, 0.01, 25.87], [-18.58, 4.3, 25.89], [-18.59, 3.01, 28.04], [-20.63, 1.59, 28.0], [-20.59, 5.63, 29.79], [-18.58, 4.08, 30.3], [-1.65, 0.11, 49.9], [-2.13, 3.82, 50.65], [-0.19, 3.18, 49.74], [-20.13, 1.09, 50.25], [-15.92, 0.05, 48.9], [-15.78, 3.92, 49.62], [-3.51, 3.3, 49.1], [-3.63, 1.16, 49.03], [-19.38, 4.2, 48.39], [-19.49, 0.4, 48.35], [-17.54, 1.19, 47.95], [-17.19, 3.48, 47.91], [-2.77, 3.99, 47.18], [-2.5, 0.33, 47.19], [-0.3, 0.97, 46.84], [-0.38, 3.43, 46.71], [-16.55, 0.45, 45.81], [-16.65, 3.94, 45.73], [-4.15, 3.32, 45.43], [-3.86, 1.06, 45.44], [-20.23, 0.36, 44.75], [-20.05, 4.04, 44.52], [-18.05, 3.32, 44.22], [-18.16, 1.2, 44.18], [-3.09, 4.17, 43.58], [-3.19, 0.37, 43.54], [-1.18, 1.07, 43.23], [-1.03, 3.32, 43.02], [-17.38, 4.02, 42.32], [-17.12, 0.34, 42.33], [-14.92, 0.98, 42.03], [-15.0, 3.42, 41.91], [-0.25, 0.44, 41.02], [-0.34, 3.93, 40.92], [-18.8, 3.32, 40.61], [-18.52, 1.06, 40.62], [-3.92, 0.36, 39.93], [-3.74, 4.04, 39.7], [-1.74, 3.32, 39.4], [-1.85, 1.2, 39.36], [-17.74, 4.17, 38.76], [-17.84, 0.37, 38.72], [-15.84, 1.07, 38.41], [-15.69, 3.32, 38.2], [-1.07, 4.02, 37.5], [-0.81, 0.34, 37.51], [-19.24, 0.96, 37.18], [-19.36, 3.4, 37.14], [-14.86, 0.48, 36.21], [-14.93, 3.95, 36.16], [-2.45, 3.31, 35.76], [-2.12, 1.05, 35.75], [-18.66, 0.52, 34.96], [-18.37, 4.13, 35.01], [-16.39, 3.39, 34.68], [-16.48, 1.26, 34.53], [-1.3, 4.13, 33.97], [-1.41, 0.34, 33.84], [-20.11, 0.96, 33.23], [-19.94, 3.04, 33.91], [-15.81, 4.1, 32.79], [-15.07, 0.26, 33.09], [-2.82, 0.92, 32.32], [-2.94, 3.34, 32.36], [-11.97, 0.11, 49.9], [-12.45, 3.82, 50.65], [-10.51, 3.18, 49.74], [-9.8, 1.09, 50.25], [-5.6, 0.05, 48.9], [-5.45, 3.92, 49.62], [-13.84, 3.3, 49.1], [-13.96, 1.16, 49.03], [-9.05, 4.2, 48.39], [-9.17, 0.4, 48.35], [-7.22, 1.19, 47.95], [-6.87, 3.48, 47.91], [-13.09, 3.99, 47.18], [-12.82, 0.33, 47.19], [-10.63, 0.97, 46.84], [-10.7, 3.43, 46.71], [-6.22, 0.45, 45.81], [-6.33, 3.94, 45.73], [-14.47, 3.32, 45.43], [-14.18, 1.06, 45.44], [-9.9, 0.36, 44.75], [-9.73, 4.04, 44.52], [-7.73, 3.32, 44.22], [-7.84, 1.2, 44.18], [-13.41, 4.17, 43.58], [-13.51, 0.37, 43.54], [-11.5, 1.07, 43.23], [-11.36, 3.32, 43.02], [-7.05, 4.02, 42.32], [-6.8, 0.34, 42.33], [-4.6, 0.98, 42.03], [-4.68, 3.42, 41.91], [-10.57, 0.44, 41.02], [-10.67, 3.93, 40.92], [-8.48, 3.32, 40.61], [-8.19, 1.06, 40.62], [-14.24, 0.36, 39.93], [-14.06, 4.04, 39.7], [-12.06, 3.32, 39.4], [-12.17, 1.2, 39.36], [-7.42, 4.17, 38.76], [-7.52, 0.37, 38.72], [-5.51, 1.07, 38.41], [-5.37, 3.32, 38.2], [-11.39, 4.02, 37.5], [-11.13, 0.34, 37.51], [-8.93, 0.98, 37.2], [-9.01, 3.42, 37.08], [-4.5, 0.47, 36.23], [-4.6, 3.94, 36.2], [-12.76, 3.32, 35.72], [-12.47, 1.05, 35.72], [-8.34, 0.46, 35.04], [-8.01, 4.1, 34.92], [-5.99, 3.35, 34.67], [-6.18, 1.23, 34.59], [-11.74, 4.13, 33.83], [-11.71, 0.35, 33.82], [-9.77, 0.97, 33.32], [-9.72, 3.1, 33.88], [-5.23, 4.05, 32.86], [-4.73, 0.25, 33.23], [-13.11, 0.96, 32.26], [-13.54, 3.39, 32.28]], "relaxed_positions_A": [[-14.45, 2.57, 7.72], [-16.52, 1.47, 6.95], [-16.51, 0.03, 9.19], [-14.45, 4.35, 9.38], [-14.45, 2.94, 11.42], [-16.51, 1.56, 11.36], [-16.51, 0.0, 13.46], [-14.45, 4.33, 13.46], [-14.45, 2.96, 15.52], [-16.51, 1.6, 15.52], [-16.51, 0.0, 17.59], [-14.45, 4.33, 17.59], [-14.45, 2.96, 19.65], [-16.51, 1.6, 19.65], [-16.51, 0.0, 21.72], [-14.45, 4.33, 21.72], [-14.45, 2.96, 23.78], [-16.51, 1.6, 23.78], [-16.54, 0.02, 25.88], [-14.47, 4.34, 25.82], [-14.41, 2.94, 27.84], [-16.52, 1.61, 28.0], [-16.54, 5.53, 29.69], [-14.3, 4.25, 29.85], [-10.33, 2.57, 7.72], [-12.39, 1.47, 6.95], [-12.39, 0.03, 9.19], [-10.32, 4.35, 9.38], [-10.32, 2.94, 11.42], [-12.38, 1.56, 11.36], [-12.39, 0.0, 13.46], [-10.32, 4.33, 13.46], [-10.32, 2.96, 15.52], [-12.39, 1.6, 15.52], [-12.39, 0.0, 17.59], [-10.32, 4.33, 17.59], [-10.32, 2.96, 19.65], [-12.39, 1.6, 19.65], [-12.39, 0.0, 21.72], [-10.32, 4.33, 21.72], [-10.32, 2.96, 23.78], [-12.39, 1.6, 23.78], [-12.38, 5.92, 25.85], [-10.32, 4.33, 25.84], [-10.35, 3.11, 27.99], [-12.33, 1.65, 27.89], [-12.27, 5.84, 29.8], [-10.33, 4.17, 30.23], [-6.2, 2.57, 7.72], [-8.26, 1.47, 6.95], [-8.26, 0.03, 9.19], [-6.19, 4.35, 9.38], [-6.19, 2.94, 11.42], [-8.26, 1.56, 11.36], [-8.26, 0.0, 13.46], [-6.19, 4.33, 13.46], [-6.19, 2.96, 15.52], [-8.26, 1.6, 15.52], [-8.26, 0.0, 17.59], [-6.19, 4.33, 17.59], [-6.19, 2.96, 19.65], [-8.26, 1.6, 19.65], [-8.26, 0.0, 21.72], [-6.19, 4.33, 21.72], [-6.19, 2.96, 23.78], [-8.26, 1.6, 23.78], [-8.29, 0.04, 25.86], [-6.21, 4.37, 25.76], [-6.24, 3.06, 27.82], [-8.3, 1.68, 27.92], [-8.31, 5.61, 29.56], [-6.27, 4.13, 29.99], [-2.07, 2.57, 7.72], [-4.13, 1.47, 6.95], [-4.13, 0.03, 9.19], [-2.07, 4.35, 9.38], [-2.06, 2.94, 11.42], [-4.13, 1.56, 11.36], [-4.13, 0.0, 13.46], [-2.06, 4.33, 13.46], [-2.06, 2.96, 15.52], [-4.13, 1.6, 15.52], [-4.13, 0.0, 17.59], [-2.06, 4.33, 17.59], [-2.06, 2.96, 19.65], [-4.13, 1.6, 19.65], [-4.13, 0.0, 21.72], [-2.06, 4.33, 21.72], [-2.06, 2.96, 23.78], [-4.13, 1.6, 23.78], [-4.11, 5.92, 25.84], [-2.04, 4.31, 25.85], [-2.05, 2.94, 27.92], [-4.17, 1.67, 27.88], [-4.23, 5.66, 29.56], [-2.12, 4.23, 29.98], [-18.58, 2.57, 7.72], [-0.0, 1.47, 6.95], [-20.64, 0.03, 9.19], [-18.58, 4.35, 9.38], [-18.58, 2.94, 11.42], [-20.64, 1.56, 11.36], [0.0, 0.0, 13.46], [-18.58, 4.33, 13.46], [-18.58, 2.96, 15.52], [0.0, 1.6, 15.52], [0.0, 0.0, 17.59], [-18.58, 4.33, 17.59], [-18.58, 2.96, 19.65], [0.0, 1.6, 19.65], [0.0, 0.0, 21.72], [-18.58, 4.33, 21.72], [-18.58, 2.96, 23.78], [0.0, 1.6, 23.78], [-20.62, 0.01, 25.88], [-18.58, 4.3, 25.88], [-18.59, 3.02, 28.03], [-20.63, 1.58, 28.0], [-20.58, 5.65, 29.84], [-18.59, 4.07, 30.28], [-1.65, 0.11, 49.9], [-2.12, 3.82, 50.66], [-0.19, 3.18, 49.75], [-20.12, 1.09, 50.26], [-15.92, 0.05, 48.91], [-15.77, 3.92, 49.62], [-3.51, 3.3, 49.11], [-3.63, 1.16, 49.03], [-19.37, 4.2, 48.4], [-19.48, 0.4, 48.36], [-17.54, 1.19, 47.96], [-17.19, 3.48, 47.91], [-2.76, 3.99, 47.19], [-2.49, 0.33, 47.2], [-0.3, 0.97, 46.85], [-0.37, 3.43, 46.72], [-16.54, 0.45, 45.82], [-16.64, 3.94, 45.74], [-4.14, 3.32, 45.44], [-3.86, 1.06, 45.45], [-20.22, 0.36, 44.76], [-20.05, 4.04, 44.53], [-18.04, 3.32, 44.23], [-18.15, 1.2, 44.19], [-3.08, 4.17, 43.59], [-3.18, 0.37, 43.55], [-1.18, 1.07, 43.24], [-1.03, 3.32, 43.03], [-17.37, 4.01, 42.32], [-17.12, 0.34, 42.34], [-14.92, 0.98, 42.04], [-14.99, 3.42, 41.91], [-0.24, 0.44, 41.03], [-0.34, 3.93, 40.93], [-18.8, 3.32, 40.62], [-18.51, 1.06, 40.63], [-3.91, 0.36, 39.94], [-3.74, 4.04, 39.71], [-1.73, 3.32, 39.41], [-1.84, 1.2, 39.37], [-17.74, 4.17, 38.77], [-17.84, 0.37, 38.73], [-15.83, 1.07, 38.42], [-15.68, 3.32, 38.21], [-1.06, 4.01, 37.5], [-0.81, 0.34, 37.52], [-19.23, 0.96, 37.18], [-19.35, 3.4, 37.15], [-14.87, 0.47, 36.23], [-14.94, 3.93, 36.15], [-2.45, 3.29, 35.78], [-2.12, 1.05, 35.75], [-18.64, 0.47, 34.97], [-18.38, 4.1, 35.0], [-16.39, 3.37, 34.67], [-16.48, 1.24, 34.52], [-1.33, 4.14, 33.96], [-1.41, 0.35, 33.84], [-20.11, 0.96, 33.25], [-19.99, 3.06, 33.89], [-15.81, 4.1, 32.78], [-15.06, 0.26, 33.08], [-2.81, 0.93, 32.3], [-2.95, 3.36, 32.35], [-11.97, 0.11, 49.9], [-12.44, 3.82, 50.66], [-10.51, 3.18, 49.75], [-9.8, 1.09, 50.26], [-5.6, 0.05, 48.91], [-5.45, 3.92, 49.62], [-13.83, 3.3, 49.11], [-13.95, 1.16, 49.03], [-9.05, 4.2, 48.4], [-9.16, 0.4, 48.36], [-7.22, 1.19, 47.96], [-6.87, 3.48, 47.91], [-13.09, 3.99, 47.19], [-12.81, 0.33, 47.2], [-10.62, 0.97, 46.85], [-10.7, 3.43, 46.72], [-6.22, 0.45, 45.82], [-6.32, 3.94, 45.74], [-14.46, 3.32, 45.44], [-14.18, 1.06, 45.45], [-9.9, 0.36, 44.76], [-9.73, 4.04, 44.53], [-7.72, 3.32, 44.23], [-7.83, 1.2, 44.19], [-13.4, 4.17, 43.59], [-13.5, 0.37, 43.55], [-11.5, 1.07, 43.24], [-11.35, 3.32, 43.03], [-7.05, 4.01, 42.32], [-6.8, 0.34, 42.34], [-4.59, 0.98, 42.04], [-4.67, 3.42, 41.91], [-10.56, 0.44, 41.03], [-10.66, 3.93, 40.93], [-8.47, 3.32, 40.62], [-8.19, 1.06, 40.63], [-14.23, 0.36, 39.94], [-14.06, 4.04, 39.71], [-12.05, 3.32, 39.41], [-12.16, 1.2, 39.37], [-7.41, 4.17, 38.77], [-7.52, 0.37, 38.73], [-5.51, 1.07, 38.42], [-5.36, 3.32, 38.21], [-11.38, 4.01, 37.5], [-11.13, 0.34, 37.52], [-8.92, 0.97, 37.2], [-9.0, 3.43, 37.09], [-4.51, 0.46, 36.24], [-4.61, 3.93, 36.19], [-12.74, 3.31, 35.73], [-12.48, 1.04, 35.72], [-8.3, 0.42, 35.06], [-8.02, 4.08, 34.91], [-6.0, 3.34, 34.66], [-6.17, 1.21, 34.58], [-11.76, 4.14, 33.82], [-11.7, 0.36, 33.84], [-9.75, 0.97, 33.36], [-9.76, 3.12, 33.87], [-5.24, 4.04, 32.84], [-4.74, 0.25, 33.18], [-13.09, 0.97, 32.24], [-13.54, 3.4, 32.25]], "largest_force_eV_per_A": 0.043}, "run_times": ["structure search with the learned potential PET-MAD and D3 (248 atoms): 455 s on 16 vCPUs (AMD EPYC).", "r²SCAN+rVV10 potentials and edges of a bulk crystal in our DFT code, 2 runs (4 to 16 atoms): 6 to 19 s each on 16 vCPUs (AMD EPYC, Intel Xeon).", "HSE06 band edges of a bulk crystal in our DFT code, 2 runs (4 to 16 atoms): 7 to 22 s each on 16 vCPUs (AMD EPYC, Intel Xeon).", "r²SCAN+rVV10 relaxation of a slab in our DFT code, 2 runs (248 atoms): 1,024 to 1,278 s each on 60 vCPUs (AMD EPYC, Intel Xeon).", "r²SCAN+rVV10 single point of a slab in our DFT code, 2 runs (248 atoms): 367 to 715 s each on 60 vCPUs (AMD EPYC, Intel Xeon).", "r²SCAN+rVV10 relaxation of a slab in our DFT code, 3 runs (120 to 128 atoms): 166 to 1,245 s each on 16 vCPUs (AMD EPYC, Intel Xeon).", "r²SCAN+rVV10 single point of a slab in our DFT code, 3 runs (120 to 128 atoms): 149 to 239 s each on 16 vCPUs (AMD EPYC, Intel Xeon)."]}